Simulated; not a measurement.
{"series": "The Σ7 (111) twist boundary in fluorite crystals", "what_changes": "the crystal", "about": "These values are gathered from the members' own records, and the series may have further members that aren't given here. A pair of members is compared in the methods that have both. The methods disagree on it if two put it in opposite orders, each by more than any stated margin, and it's otherwise too close to tell if one is within that margin. Signs are counted likewise. A percentage is null where the mean size is within the margin. Agreement between methods doesn't show that they're right.", "quantities": [{"quantity": "the boundary's energy, in J/m²", "methods_and_checks": ["DFT at 0 K in the DFT code, on the lowest form that a search with potentials found, but for any that was set aside. r²SCAN relaxed it, and PBEsol and RPBE are single points, scaled to their own bulk volumes. The boundary has the crystal's own composition. The parted faces keep the boundary's repeat, with no larger reconstruction, and may keep part of the boundary. A larger repeat or a further search may find a weaker cut. Our energies of conducting compounds' boundaries have no lab check, as we found no usable measurement."], "members": [{"member": "CoSi2", "note": "So one of another composition may be lower.", "r²SCAN": 1.186, "PBEsol": 1.1, "RPBE": 0.973}, {"member": "NiSi2", "r²SCAN": 0.797, "PBEsol": 0.806, "RPBE": 0.689}], "agreement": {"margin": 0.02, "all methods": {"on_each_member's_sign": {"agree": 2, "disagree": 0}, "on_each_pair's_order": {"agree": 1, "disagree": 0}}, "PBEsol against r²SCAN": {"on_each_member's_sign": {"agree": 2, "disagree": 0}, "on_each_pair's_order": {"agree": 1, "disagree": 0}, "mean_difference": -0.0385, "mean_absolute_difference_as_percent_of_the_mean_size": 4.8, "mean_absolute_difference_in_changes_between_members_as_percent_of_their_mean_size": 24.4}, "RPBE against r²SCAN": {"on_each_member's_sign": {"agree": 2, "disagree": 0}, "on_each_pair's_order": {"agree": 1, "disagree": 0}, "mean_difference": -0.161, "mean_absolute_difference_as_percent_of_the_mean_size": 16.2, "mean_absolute_difference_in_changes_between_members_as_percent_of_their_mean_size": 27.0}}}, {"quantity": "the work of separation, in J/m²", "methods_and_checks": ["DFT at 0 K in the DFT code, on the lowest form that a search with potentials found, but for any that was set aside. r²SCAN relaxed it, and PBEsol and RPBE are single points, scaled to their own bulk volumes. The boundary has the crystal's own composition. The parted faces keep the boundary's repeat, with no larger reconstruction, and may keep part of the boundary. A larger repeat or a further search may find a weaker cut. Our energies of conducting compounds' boundaries have no lab check, as we found no usable measurement."], "members": [{"member": "CoSi2", "note": "So one of another composition may be lower.", "r²SCAN": 2.26, "PBEsol": 2.42, "RPBE": 1.72}, {"member": "NiSi2", "r²SCAN": 1.47, "PBEsol": 1.64, "RPBE": 1.07}], "agreement": {"margin": 0.04, "all methods": {"on_each_member's_sign": {"agree": 2, "disagree": 0}, "on_each_pair's_order": {"agree": 1, "disagree": 0}}, "PBEsol against r²SCAN": {"on_each_member's_sign": {"agree": 2, "disagree": 0}, "on_each_pair's_order": {"agree": 1, "disagree": 0}, "mean_difference": 0.165, "mean_absolute_difference_as_percent_of_the_mean_size": 8.8, "mean_absolute_difference_in_changes_between_members_as_percent_of_their_mean_size": 1.3}, "RPBE against r²SCAN": {"on_each_member's_sign": {"agree": 2, "disagree": 0}, "on_each_pair's_order": {"agree": 1, "disagree": 0}, "mean_difference": -0.47, "mean_absolute_difference_as_percent_of_the_mean_size": 25.2, "mean_absolute_difference_in_changes_between_members_as_percent_of_their_mean_size": 17.7}}}, {"quantity": "the excess volume, in Å³/Å²", "methods_and_checks": ["DFT at 0 K in the DFT code, on the lowest form that a search with potentials found, but for any that was set aside. r²SCAN relaxed it, and PBEsol and RPBE are single points, scaled to their own bulk volumes. The boundary has the crystal's own composition. The parted faces keep the boundary's repeat, with no larger reconstruction, and may keep part of the boundary. A larger repeat or a further search may find a weaker cut. Our energies of conducting compounds' boundaries have no lab check, as we found no usable measurement."], "members": [{"member": "CoSi2", "note": "So one of another composition may be lower.", "r²SCAN": -0.06}, {"member": "NiSi2", "r²SCAN": 0.33}]}]}